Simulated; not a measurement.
{"reaction": "Mo(cyclo[CH2CHCHCHCHCHCH])(CO)2 + cyclo[NHSiH2NHSiH2] → MoH(cyclo[CH2CHCHCHCHCHCH])(cyclo[NSiH2NHSiH2])(CO)2", "site": "cyclo[NHSiH2NHSiH2] stands for a silazane ring of two Si. The surface is silicon nitride.", "fragment": "Mo(cyclo[CH2CHCHCHCHCHCH])(CO)2 is a fragment of the precursor Mo(cyclo[CH2CHCHCHCHCHCH])(CO)3, and the cost of making it is left out.", "what": "Oxidative addition. It breaks H–N, and makes Mo–H and Mo–N.", "about": "In area-selective deposition, unwanted growth often starts at a few sites or flaws of the surface that should stay bare. This is one first reaction at such a site, of a precursor, a fragment of one, an inhibitor, a co-reactant or a by-product. The second reactant is a small molecule that stands for one site of a surface, and its other groups only cap the bonds that would go on into the solid. It's free in the gas, so it lacks the solid's stiffness, crowding and neighbouring sites, and a cap that bends round and binds can set a value or a trend. Each molecule is taken as a monomer, though some dimerise, as many of Al's do. The entropies and rates are those of two free molecules, so they don't give a chance of sticking to a surface. The reaction was listed by rule, so the same pair may react faster in another way, and its molecules may never have been made. A complex may be held by a cap, and needn't be the lowest. Formulas show which atoms were joined at the start, and no multiple bonds.", "method": {"program": "PySCF 2.15.1, in Gaussian basis sets with density fitting. Elements beyond Kr have scalar-relativistic core potentials, and lighter ones no relativity.", "search": "The learned potential OrbMol-v2 searched each molecule's shapes, conformers and spins. It sought the path from random guesses with the bonds half made, and by drawing the free molecules together, and followed each saddle down on both sides. Isomers of one complex are taken to interconvert freely.", "structures": "The lowest few forms of each molecule and the lowest path's saddles were relaxed in ωB97X-D3(BJ), in def2-TZVP with def2-SVP on C and H. So were that path's intermediates, and the reactants' complex and the deepest one where the potential binds them by over 34 kJ/mol, in one whole spin. That functional also gave the harmonic vibrations (by finite differences), the dipoles, the Mayer bond orders and the Hirshfeld charges, whose free atoms are spherical, spin-restricted Hartree–Fock ones.", "energies": "Single points on those structures in def2-TZVPD, with no counterpoise correction. ωB97M-V is the main method, and each molecule has the spin that is lowest in it. Open shells are unrestricted, and so is a singlet saddle, pair's complex or molecule with a partly filled d shell, where ωB97X-D3(BJ) finds that lower. Those states were tested for stability only in that functional, from which the others start. The d⁰ molecules of Cr, Ru and Os were tested too, unless a doubt says otherwise, but are taken as open shells only where all four functionals prefer that by 8 kJ/mol or more, since exact exchange favours it. Other singlet molecules are restricted and untested. r²SCAN has no exact exchange, and usually puts barriers too low. Spin–orbit coupling is left out, but for the levels of free O, OH and halogen atoms, which are from separate first-order PBE0 runs in our DFT code.", "thermal_terms": "Ideal gases at 1 bar, of rigid rotors with unscaled harmonic vibrations, each in one conformer. The entropy of modes under about 100 cm⁻¹ is damped by Grimme's formula. All the methods share these terms.", "rates": "Transition-state theory from the free reactants over each saddle, with Eckart's tunnelling. That is in series with their meeting, as hard spheres 5 Å across, and with the products' parting, by detailed balance with such a meeting (or for a single product, with its falling apart at kT/h). They're forward rates, in the limit of high pressure, with any complex in a steady state. An error of 10 kJ/mol changes one eightfold at 300 °C. The shared entropies' error can be tenfold too, and isn't in the spread.", "starts": "The second search also started from saddles that further searches had found on the potential, mostly by starting from the same molecule's at other sites."}, "known_errors": ["Against measurements on small molecules, ωB97M-V missed three of our five marks. Its reaction enthalpies are off by 7 kJ/mol on average (8%) in 27 cases with no transition metal, which passed, and by 20 (24%) in 14 with one, which missed. Its 16 rates of abstraction are off threefold on average, which passed. Its 12 other rates are off twentyfold, and their changes between like cases by 106%, which missed. The worst are its only two of transition metals: Ti(NMe2)4 with NH3 is ten million times too slow, for no known reason, and Fe(CO)4 with H2, which changes spin, 20,000 times too fast. Its 20 activation energies are off by 7 kJ/mol (42%), which missed. In that order CCSD(T), which lacks that Ti case, is off by 6%, 16%, elevenfold, eightfold and 21%. Four more cases have no calculated rate. Nearly all the rates are of silanes and germanes, and none is of Mo, W, Ru, Rh or Ir, nor of an exchange between centres, a silylation, an addition to an oxo or a transfer of O.", "In 47 random cases with a rate, most of them small, a separate search from other random starts gave one over ten times higher in 1 (2%), by 300,000 times, and over ten times lower in 2.", "DFT refines only the potential's lowest saddle for a stage, unless that fails. ", "No site's model was checked against a measurement on a surface. So a small difference between two sites may be chance."], "molecules": {"Mo(cyclo[CH2CHCHCHCHCHCH])(CO)2": {"spin": "singlet", "charges_e": ["Mo +0.37"], "dipole_D": 3.88, "symmetry_number": 1}, "cyclo[NHSiH2NHSiH2]": {"spin": "singlet", "reacting_bonds": ["H–N 1.00 Å, order 0.96"], "dipole_D": 0.0, "symmetry_number": 4}, "MoH(cyclo[CH2CHCHCHCHCHCH])(cyclo[NSiH2NHSiH2])(CO)2": {"spin": "singlet", "reacting_bonds": ["Mo–H 1.69 Å, order 0.80", "Mo–N 2.13 Å, order 0.73"], "charges_e": ["Mo +0.41"], "dipole_D": 4.18, "symmetry_number": 1}}, "the_parted_bond_in_the_product": "H–N 3.55 Å, order 0.00", "reaction_enthalpy_at_298_K_kJ_mol": {"ωB97M-V": -57.2, "PW6B95-D3(BJ)": -47.2, "PBE0-D3(BJ)": -46.5, "r²SCAN-D4": -50.1, "range": "10.7 kJ/mol, 21% of their mean size", "signs": "agree"}, "of_which_zero_point_kJ_mol": -2.9, "reaction_entropy_at_298_K_J_mol_K": -169.2, "ωB97M-V_reaction_free_energy_at_1_bar_kJ_mol": {"100 °C": 6.9, "200 °C": 25.2, "300 °C": 43.5, "400 °C": 61.8}, "paths": [{"whole_spin": "singlet", "tries": 178, "path": "The lowest that one search found. A lower one may exist.", "another_search": "Those tries were in two searches, and the other's path is 0.1 powers of ten slower at 300 °C in ωB97M-V.", "stages": [{"saddle_between": "the reactants' complex and the product, by descents on the potential, whose saddle is like this one", "imaginary_mode_cm-1": "893i", "enthalpy_over_the_free_reactants_at_298_K_kJ_mol": {"ωB97M-V": 8.1, "PW6B95-D3(BJ)": 8.3, "PBE0-D3(BJ)": -4.6, "r²SCAN-D4": -11.7, "range": "20.0 kJ/mol, 245% of their mean size", "signs": "differ"}, "of_which_zero_point_kJ_mol": -8.3, "entropy_at_298_K_J_mol_K": -172.5, "parting": ["H–N 1.61 Å, order 0.12"], "forming": ["Mo–H 1.67 Å, order 0.64", "Mo–N 2.17 Å, order 0.48"], "other_bonds_between_the_two": ["C–H 1.76 Å, order 0.15"], "charge_on_the_first_reactants_atoms_e": 0.28, "structure_Å": "Mo 0.00 0.00 0.00; C -0.75 -0.61 2.10; H -1.38 -0.02 2.77; C -1.43 -1.43 1.18; H -2.52 -1.40 1.21; C -0.86 -2.23 0.12; H -1.58 -2.53 -0.64; C 0.47 -2.45 -0.17; H 0.67 -2.94 -1.13; C 1.62 -2.27 0.79; H 1.56 -2.99 1.62; H 2.56 -2.47 0.25; C 1.65 -0.84 1.30; H 2.63 -0.37 1.41; C 0.65 -0.31 2.15; H 0.91 0.54 2.78; C -0.12 1.89 0.48; O -0.21 3.01 0.76; C 1.64 0.33 -1.08; O 2.65 0.45 -1.63; N -1.34 -0.04 -1.70; H -0.49 1.17 -1.08; Si -1.13 -0.56 -3.33; H -0.60 -1.95 -3.50; H -0.26 0.31 -4.18; N -2.84 -0.41 -3.56; H -3.47 -0.62 -4.31; Si -3.04 0.09 -1.91; H -3.86 -0.84 -1.07; H -3.61 1.44 -1.69"}], "lowest_complexes_found": [{"what": "the reactants' complex", "enthalpy_over_the_free_reactants_at_298_K_kJ_mol": {"ωB97M-V": -118.1, "PW6B95-D3(BJ)": -118.0, "PBE0-D3(BJ)": -124.9, "r²SCAN-D4": -119.0, "range": "6.9 kJ/mol, 6% of their mean size", "signs": "agree"}, "entropy_at_298_K_J_mol_K": -180.8, "parting": ["H–N 1.00 Å, order 0.94"], "forming": ["Mo–H 4.11 Å, order 0.00", "Mo–N 3.60 Å, order 0.00"], "other_bonds_between_the_two": ["Mo–Si 2.51 Å, order 0.64", "Mo–H 1.72 Å, order 0.54", "C–Si 2.61 Å, order 0.13"], "charge_on_the_first_reactants_atoms_e": 0.21}]}], "rates": {"°C": [100, 200, 300, 400], "log10_rate_constant_cm3_per_molecule_and_s": {"ωB97M-V": [-16.5, -16.3, -16.1, -15.9], "PW6B95-D3(BJ)": [-16.5, -16.3, -16.1, -15.9], "PBE0-D3(BJ)": [-14.9, -15.0, -15.0, -15.0], "r²SCAN-D4": [-13.9, -14.2, -14.3, -14.4], "range": [2.6, 2.1, 1.8, 1.5]}, "ωB97M-V_log10_chance_per_collision": [-6.9, -6.7, -6.6, -6.5], "ωB97M-V_limited_at_300_°C_by": "a saddle", "ωB97M-V_tunnelling_factor_at_the_highest_saddle": [1.5, 1.3, 1.2, 1.2]}, "doubts": ["Some of these results are doubtful; see the notes after them."], "notes_on_the_results": {"doubts": ["cyclo[NHSiH2NHSiH2] has an imaginary mode, of 164i cm⁻¹, which is counted as real. A lower structure may lie near.", "The product's values are for its lowest isomer, whose new ligands are 137° apart. The path may end in a higher isomer that has them side by side, and no way between the two was sought."]}, "run_times": ["search over shapes, conformers and spins, with the learned potential OrbMol-v2, 2 runs (10 to 20 atoms): 28 to 135 s each on 4 vCPUs (AMD EPYC, Intel Xeon).", "ωB97X-D3(BJ) relaxations and vibrations, and single points in four functionals, in PySCF, 2 runs (10 to 20 atoms): 187 to 4,567 s each on 8 vCPUs (AMD EPYC).", "search over shapes, conformers and spins, with the learned potential OrbMol-v2 (30 atoms): 364 s on 16 vCPUs (AMD EPYC).", "ωB97X-D3(BJ) relaxations and vibrations, and single points in four functionals, in PySCF (30 atoms): 12,139 s on 32 vCPUs (AMD EPYC).", "search for a reaction's path, with the learned potential OrbMol-v2, 2 runs (30 atoms): 1,806 to 1,978 s each on 16 vCPUs (AMD EPYC).", "ωB97X-D3(BJ) saddle search and vibrations, and single points in four functionals, in PySCF, 2 runs (30 atoms): 4,548 to 11,747 s each on 32 vCPUs (AMD EPYC).", "ωB97X-D3(BJ) relaxation of a complex, its vibrations, and single points in four functionals, in PySCF, 2 runs (30 atoms): 3,770 to 5,741 s each on 32 vCPUs (AMD EPYC, Intel Xeon)."]}